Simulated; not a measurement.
{"formula": "CsCmTe4", "space_group": "P4/nbm", "property": "magnetic ground state among collinear orders", "method": {"name": "r²SCAN+rVV10", "program": "dft", "known_error": "On compounds of Ce, Yb and the actinides in our tests, it told rightly whether a magnet has a net moment or is an antiferromagnet in 29 of 41, and gave moments to 30 of 43 that have no magnetic order."}, "notes": ["The moments are spins alone, and a site's is that within a sphere whose radius is about 0.4 of its atom's shortest bond.", "The values with spin–orbit coupling rest on a further run, with no atom moved and the spins started along c. All the others leave it out.", "Nearly all the compounds of Cm from which the hull is built are copies of like elements' compounds, so a missing competing phase is likelier than usual.", "Without spin–orbit coupling, a narrow gap in r²SCAN+rVV10 of a compound of Sb, Te, Hg or Tl can be too wide as well as too narrow."], "caution": "Some of these results are doubtful; see the notes after them.", "structure": {"origin_choice": 2, "cell": {"a": 6.906, "c": 9.439}, "sites": [["Cs", "2a", 0.25, 0.25, 0], ["Cm", "2b", 0.25, 0.25, 0.5], ["Te", "8m", 0.1067, 0.8933, 0.3035]], "relaxed_in": "r²SCAN+rVV10", "starting_structure": "a guess, made by putting other elements into another crystal's structure, with its cell estimated from like compounds, by learned potentials and a fit to DFT's volumes"}, "values": {"magnetic_order": "antiferromagnetic", "kind_of_order_is_decided_in_this_method": true, "net_moment_μB_per_formula_unit": 0.0, "site_moments_μB": {"Cm": [6.89, -6.89]}, "with_spin_orbit": {"sizes_of_spin_moments_μB": {"Cm": 6.74}}, "without_it_on_the_same_k_points": {"sizes_of_spin_moments_μB": {"Cm": 6.89}}, "list_of_orders": [{"order": "the ground state's order (spins opposed in half of the Cm–Cm pairs at 4.88 Å, all at 6.91 Å and none at 9.44 Å)", "energy_meV_per_magnetic_atom": -8.9}, {"order": "spins opposed in half of the Cm–Cm pairs at 4.88 Å, all at 6.91 Å and all at 9.44 Å", "energy_meV_per_magnetic_atom": -8.9}, {"order": "spins opposed in all of the Cm–Cm pairs at 4.88 Å, none at 6.91 Å and all at 9.44 Å", "energy_meV_per_magnetic_atom": -8.1}, {"order": "spins opposed in all of the Cm–Cm pairs at 4.88 Å, none at 6.91 Å and none at 9.44 Å", "energy_meV_per_magnetic_atom": -8.1}, {"order": "parallel spins", "energy_meV_per_magnetic_atom": 0}]}, "ground_state": {"method": "r²SCAN+rVV10", "program": "dft", "energy_above_hull_meV_per_atom": 0}, "notes_on_the_results": {"notes": ["By their coarse meshes of k-points, the list's energies can be several meV off.", "Spins are opposed in half of the Cm–Cm pairs at 4.88 Å and in all at 6.91 Å. The spins form alternating (110) layers, 4.9 Å apart.", "This is the lowest state found from eight collinear starts. The list's distances and energies, per Cm, are from rougher runs with fewer k-points, on the structure relaxed from parallel spins. With the two compared states relaxed and with the full k-points, this state lies 8.5 meV per Cm below parallel spins. The list leaves out further states, from −7.5 up.", "The ground state's band edges weren't searched for again with spin–orbit coupling, so its gap with that may be too wide."]}}